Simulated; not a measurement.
{"formula": "Rb4BeO3", "space_group": "P-1", "property": "elastic stiffness", "method": {"name": "r²SCAN, from the stresses under strains of about 1% with the atoms relaxed, at 0 K", "program": "dft", "known_error": "In our tests of r²SCAN on semiconductors and insulators without moments, the bulk modulus was typically 6% from the measured one (167 crystals), and the shear modulus 4%, mostly too high (57)."}, "notes": ["The constants are the independent ones, in Voigt's notation, with x along a and y in the plane of a and b.", "The first three moduli are a polycrystal's, as Hill's means of Reuss's and Voigt's bounds, and they give the sound speeds and the Debye temperature. The hydrostatic bulk modulus is a single crystal's, in the limit of zero pressure. The minimum conductivity is Cahill's estimate of what vibrations alone would carry in the same solid fully disordered, at high temperature, and isn't the crystal's.", "An elastically stable crystal can still have unstable vibrations.", "The remaining notes are on the crystal's structure and ground state.", "The gap in r²SCAN is typically 20 to 30% too narrow, by our tests."], "structure": {"cell": {"a": 6.551, "b": 6.576, "c": 8.703, "alpha": 71.66, "beta": 78.11, "gamma": 66.19}, "sites": [["Rb", "2i", 0.1395, 0.2931, 0.1394], ["Rb", "2i", 0.2551, 0.9679, 0.605], ["Rb", "2i", 0.2767, 0.5556, 0.4032], ["Rb", "2i", 0.3027, 0.8029, 0.0029], ["Be", "2i", 0.3095, 0.3052, 0.7669], ["O", "2i", 0.0761, 0.2756, 0.7985], ["O", "2i", 0.328, 0.5217, 0.7971], ["O", "2i", 0.4742, 0.8789, 0.2987]], "relaxed_in": "r²SCAN", "starting_structure": "a guess, made by putting other elements into another crystal's structure, and relaxing or resizing it with learned potentials"}, "values": {"bulk_modulus_GPa": 31.8, "shear_modulus_GPa": 13.3, "young_modulus_GPa": 35.1, "poisson_ratio": 0.32, "elastically_stable": true, "elastic_constants_GPa": {"C11": 56.2, "C12": 20.5, "C13": 19.7, "C22": 63.7, "C23": 22.9, "C33": 45.5, "C44": 13.6, "C55": 9.2, "C66": 16.2, "C14": -4.4, "C15": -1.9, "C16": -1.1, "C24": 10.8, "C25": 0.5, "C26": -1.6, "C34": -0.3, "C35": -0.4, "C36": -4.9, "C45": 0.2, "C46": -0.6, "C56": 2.3}, "density_g_per_cm3": 4.09, "hydrostatic_bulk_modulus_GPa": 31.2, "bulk_modulus_bounds_GPa": [31.2, 32.4], "shear_modulus_bounds_GPa": [12.0, 14.6], "universal_anisotropy_index": 1.1, "bulk_over_shear_modulus": 2.38, "young_moduli_along_x_y_z_GPa": [41.4, 38.9, 32.6], "linear_compressibilities_along_x_y_z_per_TPa": [9.8, 7.98, 14.3], "longitudinal_sound_speed_km_per_s": 3.48, "transverse_sound_speed_km_per_s": 1.81, "mean_sound_speed_km_per_s": 2.02, "debye_temperature_K": 221, "minimum_lattice_thermal_conductivity_W_per_m_K": 0.53}, "ground_state": {"method": "r²SCAN", "program": "dft", "energy_above_hull_meV_per_atom": 0, "magnetic_order": "none"}, "run_times": {"this_property": ["r²SCAN relaxation in a fixed cell for the elastic constants, 13 runs (16 atoms, 60 k-points): from 10 s (3 steps) to 42 s (4 steps) on 16 vCPUs, summing to 4.2 min."]}}